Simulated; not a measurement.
{"series": "Single impacts of Ar at 25 eV on β-Si₃N₄(0001), along the normal, aimed at point 1 of an evenly scattered sequence", "what_changes": "the surface's ending or coverage, and with it the atoms at the aim", "about": "These values are gathered from the members' own records, and the series may have further members that aren't given here. A pair of members is compared in the methods that have both. The methods disagree on it if two put it in opposite orders, each by more than any stated margin, and it's otherwise too close to tell if one is within that margin. Signs are counted likewise. A percentage is null where the mean size is within the margin. Agreement between methods doesn't show that they're right.", "quantities": [{"quantity": "the share of its energy that the projectile takes away, in %", "methods_and_checks": ["Each value is from one trajectory of a neutral atom into a slab at rest, by Born–Oppenheimer dynamics in VASP in the functional that is named. It hasn't been checked against measurements. The periodic cells are small, which can change what leaves and the damage. Such cells were tested against much larger ones with Ar, on a learned potential. Where either cell lost an atom off its top, both lost as many in about 70%. The counts of broken bonds differed by 28% of their mean. Bonds are judged by distance."], "members": [{"member": "a rearranged form of bare β-Si₃N₄(0001)", "note": "In r²SCAN: The Ar is reflected, and keeps 4.25 eV (17.0% of its energy). Nothing else leaves within 208 fs. No bond is left broken or new.", "r²SCAN": 17.0}, {"member": "β-Si₃N₄(0001) with 6.0 F and 6.0 NH per nm²", "note": "In r²SCAN: The Ar is reflected, and keeps 2.45 eV (9.8% of its energy). Nothing else leaves within 266 fs. Once relaxed, atoms of the slab that have moved by over 1 Å: 1 H (it began 0.7 Å above the host's top). The furthest move is 3.94 Å. Bonds between its remaining atoms that are broken: 1 N–H. New ones: 1 N–H (1.05 Å). Its own record lists a doubt.", "r²SCAN": 9.8, "PBEsol": 8.7, "RPBE": 11.6}, {"member": "β-Si₃N₄(0001) with 6.0 NH₂ and 6.0 NH per nm²", "note": "In r²SCAN: The Ar is reflected, and keeps 4.64 eV (18.6% of its energy). Nothing else leaves within 256 fs. No bond is left broken or new.", "r²SCAN": 18.6}, {"member": "β-Si₃N₄(0001) with 6.0 OH and 6.0 NH per nm²", "note": "In r²SCAN: The Ar is reflected, and keeps 4.60 eV (18.4% of its energy). Nothing else leaves within 277 fs. No bond is left broken or new.", "r²SCAN": 18.4}, {"member": "β-Si₃N₄(0001) with 6.0 Si–H and 6.0 NH per nm²", "note": "In r²SCAN: The Ar is reflected, and keeps 4.36 eV (17.5% of its energy). Nothing else leaves within 290 fs. No bond is left broken or new. Its own record lists a doubt.", "r²SCAN": 17.5, "PBEsol": 19.5, "RPBE": 18.2}, {"member": "β-Si₃N₄(0001) with 6.0 NH₂ and 6.0 NH per nm², after adding 2.7 HCl per nm²", "note": "In r²SCAN: The Ar is reflected, and keeps 5.70 eV (22.8% of its energy). Nothing else leaves within 366 fs. No bond is left broken or new. Its own record lists a doubt.", "r²SCAN": 22.8}, {"member": "β-Si₃N₄(0001) with 6.0 NH₂ and 6.0 NH per nm², after 4.0 exchanges per nm² of NH₂ for Cl", "note": "In r²SCAN: The Ar is reflected, and keeps 2.12 eV (8.5% of its energy). Nothing else leaves within 495 fs. No bond is left broken or new.", "r²SCAN": 8.5}, {"member": "β-Si₃N₄(0001) with 6.0 NH₂ and 6.0 NH per nm², after 4.0 exchanges per nm² of NH₂ for F", "note": "In r²SCAN: The Ar is reflected, and keeps 2.69 eV (10.8% of its energy). Nothing else leaves within 299 fs. No bond is left broken or new.", "r²SCAN": 10.8}, {"member": "β-Si₃N₄(0001) with 6.0 NH₂ and 6.0 NH per nm², after adding 5.3 HCl per nm²", "note": "In r²SCAN: The Ar is reflected, and keeps 1.29 eV (5.2% of its energy). Nothing else leaves within 508 fs. Once relaxed, atoms of the slab that have moved by over 1 Å: 4 Cl, 3 N and 17 H (the deepest began 0.1 Å beneath the host's top), of which 4 took a like atom's place (4 with no change of bonds, as when a group turns). The furthest move is 6.00 Å. Bonds between its remaining atoms that are broken: none. New ones: none. Its own record lists a doubt.", "r²SCAN": 5.2}, {"member": "β-Si₃N₄(0001) with 6.0 NH₂ and 6.0 NH per nm², after 6.0 exchanges per nm² of NH₂ for Cl", "note": "In r²SCAN: The Ar is reflected, and keeps 3.68 eV (14.7% of its energy). Nothing else leaves within 293 fs. Once relaxed, atoms of the slab that have moved by over 1 Å: 1 H (it began 0.7 Å above the host's top). The furthest move is 3.90 Å. Bonds between its remaining atoms that are broken: 1 N–H. New ones: 1 N–H (1.08 Å).", "r²SCAN": 14.7}, {"member": "β-Si₃N₄(0001) with 6.0 NH₂ and 6.0 NH per nm², after 6.0 exchanges per nm² of NH₂ for F", "note": "In r²SCAN: The Ar is reflected, and keeps 4.11 eV (16.4% of its energy). Nothing else leaves within 298 fs. No bond is left broken or new. Its own record lists a doubt.", "r²SCAN": 16.4}], "agreement": {"margin": 1.0, "all methods": {"on_each_member's_sign": {"agree": 2, "disagree": 0}, "on_each_pair's_order": {"agree": 1, "disagree": 0}}, "PBEsol against r²SCAN": {"on_each_member's_sign": {"agree": 2, "disagree": 0}, "on_each_pair's_order": {"agree": 1, "disagree": 0}, "mean_difference": 0.45, "mean_absolute_difference_as_percent_of_the_mean_size": 11.4, "mean_absolute_difference_in_changes_between_members_as_percent_of_their_mean_size": 40.3}, "RPBE against r²SCAN": {"on_each_member's_sign": {"agree": 2, "disagree": 0}, "on_each_pair's_order": {"agree": 1, "disagree": 0}, "mean_difference": 1.25, "mean_absolute_difference_as_percent_of_the_mean_size": 9.2, "mean_absolute_difference_in_changes_between_members_as_percent_of_their_mean_size": 14.3}}}, {"quantity": "the projectile's greatest depth beneath the top layer of Si atoms, in Å", "methods_and_checks": ["Each value is from one trajectory of a neutral atom into a slab at rest, by Born–Oppenheimer dynamics in VASP in the functional that is named. It hasn't been checked against measurements. That layer's height is the one above which the slab at rest has about one such atom per 30 Å²."], "members": [{"member": "a rearranged form of bare β-Si₃N₄(0001)", "note": "Its highest Si, which is bonded to 4 N, lies 0.1 Å above that layer, and its highest atom of any kind 0.7 Å.", "r²SCAN": 0.09}, {"member": "β-Si₃N₄(0001) with 6.0 F and 6.0 NH per nm²", "note": "Its highest Si, which is bonded to 3 N and 1 F, lies 0.0 Å above that layer, and its highest atom of any kind 1.3 Å. Its own record lists a doubt.", "r²SCAN": -0.36, "PBEsol": 0.07, "RPBE": -0.28}, {"member": "β-Si₃N₄(0001) with 6.0 NH₂ and 6.0 NH per nm²", "note": "Its highest Si, which is bonded to 4 N, lies 0.0 Å above that layer, and its highest atom of any kind 2.3 Å.", "r²SCAN": -0.22}, {"member": "β-Si₃N₄(0001) with 6.0 OH and 6.0 NH per nm²", "note": "Its highest Si, which is bonded to 3 N and 1 O, lies 0.0 Å above that layer, and its highest atom of any kind 1.3 Å.", "r²SCAN": -0.18}, {"member": "β-Si₃N₄(0001) with 6.0 Si–H and 6.0 NH per nm²", "note": "Its highest Si, which is bonded to 3 N and 1 H, lies 0.0 Å above that layer, and its highest atom of any kind 1.2 Å. Its own record lists a doubt.", "r²SCAN": -0.17, "PBEsol": -0.05, "RPBE": -0.12}, {"member": "β-Si₃N₄(0001) with 6.0 NH₂ and 6.0 NH per nm², after adding 2.7 HCl per nm²", "note": "Its highest Si, which is bonded to 4 N, lies 0.0 Å above that layer, and its highest atom of any kind 5.8 Å. Its own record lists a doubt.", "r²SCAN": -0.17}, {"member": "β-Si₃N₄(0001) with 6.0 NH₂ and 6.0 NH per nm², after 4.0 exchanges per nm² of NH₂ for Cl", "note": "Its highest Si, which is bonded to 4 N, lies 0.0 Å above that layer, and its highest atom of any kind 2.3 Å.", "r²SCAN": -1.15}, {"member": "β-Si₃N₄(0001) with 6.0 NH₂ and 6.0 NH per nm², after 4.0 exchanges per nm² of NH₂ for F", "note": "Its highest Si, which is bonded to 4 N, lies 0.1 Å above that layer, and its highest atom of any kind 2.3 Å.", "r²SCAN": -0.96}, {"member": "β-Si₃N₄(0001) with 6.0 NH₂ and 6.0 NH per nm², after adding 5.3 HCl per nm²", "note": "Its highest Si, which is bonded to 4 N, lies 0.1 Å above that layer, and its highest atom of any kind 5.7 Å. Its own record lists a doubt.", "r²SCAN": -1.03}, {"member": "β-Si₃N₄(0001) with 6.0 NH₂ and 6.0 NH per nm², after 6.0 exchanges per nm² of NH₂ for Cl", "note": "Its highest Si, which is bonded to 1 Cl and 3 N, lies 0.0 Å above that layer, and its highest atom of any kind 1.8 Å.", "r²SCAN": -0.26}, {"member": "β-Si₃N₄(0001) with 6.0 NH₂ and 6.0 NH per nm², after 6.0 exchanges per nm² of NH₂ for F", "note": "Its highest Si, which is bonded to 3 N and 1 F, lies 0.0 Å above that layer, and its highest atom of any kind 1.3 Å. Its own record lists a doubt.", "r²SCAN": -0.28}], "agreement": {"margin": 0.1, "all methods": {"on_each_member's_sign": {"agree": 0, "disagree": 0, "too_close_to_tell": 2}, "on_each_pair's_order": {"agree": 0, "disagree": 1}}, "PBEsol against r²SCAN": {"on_each_member's_sign": {"agree": 0, "disagree": 0, "too_close_to_tell": 2}, "on_each_pair's_order": {"agree": 0, "disagree": 1}, "mean_difference": 0.275, "mean_absolute_difference_as_percent_of_the_mean_size": 103.8, "mean_absolute_difference_in_changes_between_members_as_percent_of_their_mean_size": 163.2}, "RPBE against r²SCAN": {"on_each_member's_sign": {"agree": 2, "disagree": 0}, "on_each_pair's_order": {"agree": 1, "disagree": 0}, "mean_difference": 0.065, "mean_absolute_difference_as_percent_of_the_mean_size": 24.5, "mean_absolute_difference_in_changes_between_members_as_percent_of_their_mean_size": 15.8}}}, {"quantity": "the greatest kinetic energy of any of the slab's atoms, in eV", "methods_and_checks": ["Each value is from one trajectory of a neutral atom into a slab at rest, by Born–Oppenheimer dynamics in VASP in the functional that is named. It hasn't been checked against measurements."], "members": [{"member": "a rearranged form of bare β-Si₃N₄(0001)", "r²SCAN": 4.64}, {"member": "β-Si₃N₄(0001) with 6.0 F and 6.0 NH per nm²", "note": "Its own record lists a doubt.", "r²SCAN": 4.61, "PBEsol": 4.89, "RPBE": 4.86}, {"member": "β-Si₃N₄(0001) with 6.0 NH₂ and 6.0 NH per nm²", "r²SCAN": 7.56}, {"member": "β-Si₃N₄(0001) with 6.0 OH and 6.0 NH per nm²", "r²SCAN": 7.57}, {"member": "β-Si₃N₄(0001) with 6.0 Si–H and 6.0 NH per nm²", "note": "Its own record lists a doubt.", "r²SCAN": 5.08, "PBEsol": 5.5, "RPBE": 5.34}, {"member": "β-Si₃N₄(0001) with 6.0 NH₂ and 6.0 NH per nm², after adding 2.7 HCl per nm²", "note": "Its own record lists a doubt.", "r²SCAN": 4.12}, {"member": "β-Si₃N₄(0001) with 6.0 NH₂ and 6.0 NH per nm², after 4.0 exchanges per nm² of NH₂ for Cl", "r²SCAN": 6.13}, {"member": "β-Si₃N₄(0001) with 6.0 NH₂ and 6.0 NH per nm², after 4.0 exchanges per nm² of NH₂ for F", "r²SCAN": 4.27}, {"member": "β-Si₃N₄(0001) with 6.0 NH₂ and 6.0 NH per nm², after adding 5.3 HCl per nm²", "note": "Its own record lists a doubt.", "r²SCAN": 7.19}, {"member": "β-Si₃N₄(0001) with 6.0 NH₂ and 6.0 NH per nm², after 6.0 exchanges per nm² of NH₂ for Cl", "r²SCAN": 4.81}, {"member": "β-Si₃N₄(0001) with 6.0 NH₂ and 6.0 NH per nm², after 6.0 exchanges per nm² of NH₂ for F", "note": "Its own record lists a doubt.", "r²SCAN": 4.63}], "agreement": {"margin": 0.2, "all methods": {"on_each_member's_sign": {"agree": 2, "disagree": 0}, "on_each_pair's_order": {"agree": 1, "disagree": 0}}, "PBEsol against r²SCAN": {"on_each_member's_sign": {"agree": 2, "disagree": 0}, "on_each_pair's_order": {"agree": 1, "disagree": 0}, "mean_difference": 0.35, "mean_absolute_difference_as_percent_of_the_mean_size": 7.2, "mean_absolute_difference_in_changes_between_members_as_percent_of_their_mean_size": 29.8}, "RPBE against r²SCAN": {"on_each_member's_sign": {"agree": 2, "disagree": 0}, "on_each_pair's_order": {"agree": 1, "disagree": 0}, "mean_difference": 0.255, "mean_absolute_difference_as_percent_of_the_mean_size": 5.3, "mean_absolute_difference_in_changes_between_members_as_percent_of_their_mean_size": 2.1}}}, {"quantity": "the potential energy at the step with the greatest force on the projectile, in eV", "methods_and_checks": ["Single points in VASP on structures from one r²SCAN trajectory for each member, counted from the slab at rest and the projectile far away. All the methods share those structures, and what an impact leaves is partly chance, so their agreement doesn't make a jump between members a trend. No such energy has been checked against a measurement."], "members": [{"member": "a rearranged form of bare β-Si₃N₄(0001)", "r²SCAN": 14.28, "r²SCAN+rVV10": 14.08, "PBEsol": 13.58, "RPBE": 15.0, "HSE06": 14.27}, {"member": "β-Si₃N₄(0001) with 6.0 F and 6.0 NH per nm²", "note": "Its own record lists a doubt.", "r²SCAN": 11.66, "r²SCAN+rVV10": 11.47, "PBEsol": 10.92, "RPBE": 12.14, "HSE06": 11.79}, {"member": "β-Si₃N₄(0001) with 6.0 NH₂ and 6.0 NH per nm²", "r²SCAN": 10.68, "r²SCAN+rVV10": 10.49, "PBEsol": 9.96, "RPBE": 11.21}, {"member": "β-Si₃N₄(0001) with 6.0 OH and 6.0 NH per nm²", "r²SCAN": 9.9, "r²SCAN+rVV10": 9.71, "PBEsol": 9.22, "RPBE": 10.42, "HSE06": 9.9}, {"member": "β-Si₃N₄(0001) with 6.0 Si–H and 6.0 NH per nm²", "note": "Its own record lists a doubt.", "r²SCAN": 10.5, "r²SCAN+rVV10": 10.33, "PBEsol": 9.8, "RPBE": 10.87}, {"member": "β-Si₃N₄(0001) with 6.0 NH₂ and 6.0 NH per nm², after adding 2.7 HCl per nm²", "note": "Its own record lists a doubt.", "r²SCAN": 9.08, "r²SCAN+rVV10": 8.85, "PBEsol": 8.44, "RPBE": 9.95}, {"member": "β-Si₃N₄(0001) with 6.0 NH₂ and 6.0 NH per nm², after 4.0 exchanges per nm² of NH₂ for Cl", "r²SCAN": 9.29, "r²SCAN+rVV10": 9.08, "PBEsol": 8.56, "RPBE": 9.93}, {"member": "β-Si₃N₄(0001) with 6.0 NH₂ and 6.0 NH per nm², after 4.0 exchanges per nm² of NH₂ for F", "r²SCAN": 11.42, "r²SCAN+rVV10": 11.23, "PBEsol": 10.82, "RPBE": 12.11}, {"member": "β-Si₃N₄(0001) with 6.0 NH₂ and 6.0 NH per nm², after adding 5.3 HCl per nm²", "note": "Its own record lists a doubt.", "r²SCAN": 11.92, "r²SCAN+rVV10": 11.67, "PBEsol": 11.05, "RPBE": 12.79}, {"member": "β-Si₃N₄(0001) with 6.0 NH₂ and 6.0 NH per nm², after 6.0 exchanges per nm² of NH₂ for Cl", "r²SCAN": 11.78, "r²SCAN+rVV10": 11.58, "PBEsol": 10.94, "RPBE": 12.34}, {"member": "β-Si₃N₄(0001) with 6.0 NH₂ and 6.0 NH per nm², after 6.0 exchanges per nm² of NH₂ for F", "note": "Its own record lists a doubt.", "r²SCAN": 11.62, "r²SCAN+rVV10": 11.43, "PBEsol": 10.88, "RPBE": 12.11}], "agreement": {"margin": 0.2, "all methods": {"on_each_member's_sign": {"agree": 11, "disagree": 0}, "on_each_pair's_order": {"agree": 44, "disagree": 0, "too_close_to_tell": 11}}, "r²SCAN+rVV10 against r²SCAN": {"on_each_member's_sign": {"agree": 11, "disagree": 0}, "on_each_pair's_order": {"agree": 48, "disagree": 0, "too_close_to_tell": 7}, "mean_difference": -0.201, "mean_absolute_difference_as_percent_of_the_mean_size": 1.8, "mean_absolute_difference_in_changes_between_members_as_percent_of_their_mean_size": 1.4}, "PBEsol against r²SCAN": {"on_each_member's_sign": {"agree": 11, "disagree": 0}, "on_each_pair's_order": {"agree": 44, "disagree": 0, "too_close_to_tell": 11}, "mean_difference": -0.724, "mean_absolute_difference_as_percent_of_the_mean_size": 6.5, "mean_absolute_difference_in_changes_between_members_as_percent_of_their_mean_size": 5.4}, "RPBE against r²SCAN": {"on_each_member's_sign": {"agree": 11, "disagree": 0}, "on_each_pair's_order": {"agree": 47, "disagree": 0, "too_close_to_tell": 8}, "mean_difference": 0.613, "mean_absolute_difference_as_percent_of_the_mean_size": 5.5, "mean_absolute_difference_in_changes_between_members_as_percent_of_their_mean_size": 11.4}, "HSE06 against r²SCAN": {"on_each_member's_sign": {"agree": 3, "disagree": 0}, "on_each_pair's_order": {"agree": 3, "disagree": 0}, "mean_difference": 0.04, "mean_absolute_difference_as_percent_of_the_mean_size": 0.4, "mean_absolute_difference_in_changes_between_members_as_percent_of_their_mean_size": 3.2}}}, {"quantity": "the lasting energy of the relaxed slab and of all that left it, in eV", "methods_and_checks": ["Single points in VASP on structures from one r²SCAN trajectory for each member, counted from the slab at rest and the projectile far away. All the methods share those structures, and what an impact leaves is partly chance, so their agreement doesn't make a jump between members a trend. No such energy has been checked against a measurement. The periodic cells are small, which can change what leaves and the damage. Such cells were tested against much larger ones with Ar, on a learned potential. Where either cell lost an atom off its top, both lost as many in about 70%. The counts of broken bonds differed by 28% of their mean. Bonds are judged by distance."], "members": [{"member": "a rearranged form of bare β-Si₃N₄(0001)", "note": "No bond is left broken or new."}, {"member": "β-Si₃N₄(0001) with 6.0 F and 6.0 NH per nm²", "note": "Its own record lists a doubt.", "r²SCAN": 2.1, "r²SCAN+rVV10": 2.09, "PBEsol": 1.89, "RPBE": 1.99}, {"member": "β-Si₃N₄(0001) with 6.0 NH₂ and 6.0 NH per nm²", "note": "No bond is left broken or new."}, {"member": "β-Si₃N₄(0001) with 6.0 OH and 6.0 NH per nm²", "note": "No bond is left broken or new."}, {"member": "β-Si₃N₄(0001) with 6.0 Si–H and 6.0 NH per nm²", "note": "No bond is left broken or new. Its own record lists a doubt."}, {"member": "β-Si₃N₄(0001) with 6.0 NH₂ and 6.0 NH per nm², after adding 2.7 HCl per nm²", "note": "No bond is left broken or new. Its own record lists a doubt."}, {"member": "β-Si₃N₄(0001) with 6.0 NH₂ and 6.0 NH per nm², after 4.0 exchanges per nm² of NH₂ for Cl", "note": "No bond is left broken or new."}, {"member": "β-Si₃N₄(0001) with 6.0 NH₂ and 6.0 NH per nm², after 4.0 exchanges per nm² of NH₂ for F", "note": "No bond is left broken or new."}, {"member": "β-Si₃N₄(0001) with 6.0 NH₂ and 6.0 NH per nm², after adding 5.3 HCl per nm²", "note": "Its own record lists a doubt.", "r²SCAN": 0.43, "r²SCAN+rVV10": 0.47, "PBEsol": 0.47, "RPBE": 0.34}, {"member": "β-Si₃N₄(0001) with 6.0 NH₂ and 6.0 NH per nm², after 6.0 exchanges per nm² of NH₂ for Cl", "r²SCAN": 2.04, "r²SCAN+rVV10": 2.03, "PBEsol": 1.84, "RPBE": 1.88}, {"member": "β-Si₃N₄(0001) with 6.0 NH₂ and 6.0 NH per nm², after 6.0 exchanges per nm² of NH₂ for F", "note": "No bond is left broken or new. Its own record lists a doubt."}], "agreement": {"margin": 0.3, "all methods": {"on_each_member's_sign": {"agree": 3, "disagree": 0}, "on_each_pair's_order": {"agree": 2, "disagree": 0, "too_close_to_tell": 1}}, "r²SCAN+rVV10 against r²SCAN": {"on_each_member's_sign": {"agree": 3, "disagree": 0}, "on_each_pair's_order": {"agree": 2, "disagree": 0, "too_close_to_tell": 1}, "mean_difference": 0.00667, "mean_absolute_difference_as_percent_of_the_mean_size": 1.3, "mean_absolute_difference_in_changes_between_members_as_percent_of_their_mean_size": 3.0}, "PBEsol against r²SCAN": {"on_each_member's_sign": {"agree": 3, "disagree": 0}, "on_each_pair's_order": {"agree": 2, "disagree": 0, "too_close_to_tell": 1}, "mean_difference": -0.123, "mean_absolute_difference_as_percent_of_the_mean_size": 9.8, "mean_absolute_difference_in_changes_between_members_as_percent_of_their_mean_size": 15.0}, "RPBE against r²SCAN": {"on_each_member's_sign": {"agree": 3, "disagree": 0}, "on_each_pair's_order": {"agree": 2, "disagree": 0, "too_close_to_tell": 1}, "mean_difference": -0.12, "mean_absolute_difference_as_percent_of_the_mean_size": 7.9, "mean_absolute_difference_in_changes_between_members_as_percent_of_their_mean_size": 4.2}}}]}